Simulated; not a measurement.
{"series": "Core-level shifts of Li in β-Ga₂O₃", "what_changes": "its site, its partner and the charge", "about": "These values are gathered from the members' own records, and the series may have further members that aren't given here. A pair of members is compared in the methods that have both. The methods disagree on it if two put it in opposite orders, each by more than any stated margin, and it's otherwise too close to tell if one is within that margin. Signs are counted likewise. A percentage is null where the mean size is within the margin. Agreement between methods doesn't show that they're right.", "quantities": [{"quantity": "its Li 1s shift, against the line of Li_Ga(-2) in the same crystal, in eV", "methods_and_checks": ["Each is a ΔSCF shift in VASP, with a whole core hole, on r²SCAN's structure in a cell of 170 sites, and is positive for a higher binding energy. A small v is a vacancy. This method missed its lab check: r²SCAN's shifts of hosts' atoms were a mean 56% off those measured for the same bonds at surfaces, at interfaces and in films, mostly too large at charged defects and too small at neutral ones, and its shifts of guests were 89% off. That of Si–H in silicon had the wrong sign, and no metal's line was checked."], "members": [{"member": "Al_Ga–Li_Ga(-2)", "note": "The Li has 6 O at 1.97 to 2.29 Å. The site of Ga that holds Al is of kind 2 of 2, which has 6 O at 1.94 to 2.07 Å in the perfect crystal. The site of Ga that holds Li is of kind 2 of 2, which has 6 O at 1.94 to 2.07 Å in the perfect crystal.", "r²SCAN": 0.03, "HSE06": 0.03, "PBEsol": 0.03}, {"member": "Al_Ga–Li_i(+1)", "note": "The Li has 4 O at 1.76 to 2.26 Å and 4 Ga at 2.31 to 2.60 Å. The site of Ga that holds Al is of kind 2 of 2, which has 6 O at 1.94 to 2.07 Å in the perfect crystal.", "r²SCAN": 2.23, "HSE06": 2.24, "PBEsol": 2.12}, {"member": "Be_Ga–Li_i(0)", "note": "The Li has 4 O at 1.79 to 1.94 Å, 1 Ga at 2.26 Å and 1 Be at 2.27 Å. The site of Ga that holds Be is of kind 1 of 2, which has 4 O at 1.84 to 1.87 Å in the perfect crystal.", "r²SCAN": 1.32, "HSE06": 1.31, "PBEsol": 1.27}, {"member": "C_O–Li_Ga(+2)", "note": "The Li has 4 O at 1.81 to 2.25 Å and 1 C at 2.39 Å. The empty site of O is of kind 3 of 3, which has 3 Ga at 1.84 to 1.94 Å in the perfect crystal. The empty site of O is of kind 1 of 3, which has 4 Ga at 1.87 to 2.07 Å in the perfect crystal. The site of Ga that holds Li is of kind 2 of 2, which has 6 O at 1.94 to 2.08 Å in the perfect crystal.", "r²SCAN": 2.08, "HSE06": 2.12, "PBEsol": 2.04}, {"member": "C_O–Li_i(+1)", "note": "The Li has 3 O at 1.75 to 1.87 Å and 4 Ga at 2.42 to 2.56 Å. The site of O that holds C is of kind 2 of 3, which has 3 Ga at 1.84 to 1.94 Å in the perfect crystal.", "r²SCAN": 2.29, "HSE06": 2.31, "PBEsol": 2.17}, {"member": "C_O–Li_i(-1)", "note": "The Li has 3 O at 1.80 to 1.89 Å, 1 C at 2.21 Å and 2 Ga at 2.25 to 2.30 Å. The site of O that holds C is of kind 1 of 3, which has 4 Ga at 1.87 to 2.07 Å in the perfect crystal.", "r²SCAN": 0.77, "HSE06": 0.72, "PBEsol": 0.73}, {"member": "Ca_Ga–Li_Ga(-1)", "note": "The Li has 4 O at 1.79 to 1.92 Å. The site of Ga that holds Li is of kind 1 of 2, which has 4 O at 1.84 to 1.87 Å in the perfect crystal. The site of Ga that holds Ca is of kind 2 of 2, which has 6 O at 1.94 to 2.07 Å in the perfect crystal.", "r²SCAN": 0.4, "HSE06": 0.42, "PBEsol": 0.42}, {"member": "Ca_Ga–Li_i(0)", "note": "The Li has 3 O at 1.74 to 1.80 Å and 3 Ga at 2.36 to 2.51 Å. The site of Ga that holds Ca is of kind 2 of 2, which has 6 O at 1.94 to 2.07 Å in the perfect crystal.", "r²SCAN": 1.54, "HSE06": 1.53, "PBEsol": 1.45}, {"member": "Cl_O–Li_Ga(-1)", "note": "The Li has 3 O at 1.81 to 1.85 Å and 1 Cl at 2.28 Å. The site of Ga that holds Li is of kind 1 of 2, which has 4 O at 1.84 to 1.87 Å in the perfect crystal. The site of O that holds Cl is of kind 3 of 3, which has 3 Ga at 1.84 to 1.94 Å in the perfect crystal.", "r²SCAN": -0.15, "HSE06": -0.17, "PBEsol": -0.11}, {"member": "F_O–Li_Ga(-1)", "note": "The Li has 3 O at 1.84 to 1.90 Å and 1 F at 1.98 Å. The site of O that holds F is of kind 3 of 3, which has 3 Ga at 1.84 to 1.94 Å in the perfect crystal. The site of Ga that holds Li is of kind 1 of 2, which has 4 O at 1.84 to 1.87 Å in the perfect crystal.", "r²SCAN": 0.04, "HSE06": 0.07, "PBEsol": 0.11}, {"member": "Hf_Ga–Li_Ga(-1)", "note": "The Li has 6 O at 1.96 to 2.36 Å. The site of Ga that holds Hf is of kind 2 of 2, which has 6 O at 1.94 to 2.07 Å in the perfect crystal. The site of Ga that holds Li is of kind 2 of 2, which has 6 O at 1.94 to 2.07 Å in the perfect crystal.", "r²SCAN": 0.56, "HSE06": 0.56, "PBEsol": 0.55}, {"member": "In_Ga–Li_Ga(-2)", "note": "The Li has 6 O at 1.97 to 2.29 Å. The site of Ga that holds In is of kind 2 of 2, which has 6 O at 1.94 to 2.07 Å in the perfect crystal. The site of Ga that holds Li is of kind 2 of 2, which has 6 O at 1.94 to 2.07 Å in the perfect crystal.", "r²SCAN": 0.02, "HSE06": 0.02, "PBEsol": 0.02}, {"member": "In_Ga–Li_i(+1)", "note": "The Li has 4 O at 1.74 to 2.28 Å and 3 Ga at 2.33 to 2.56 Å. The site of Ga that holds In is of kind 2 of 2, which has 6 O at 1.94 to 2.07 Å in the perfect crystal.", "r²SCAN": 2.04, "HSE06": 2.04, "PBEsol": 1.94}, {"member": "Li_Ga–H_i(-1)", "note": "The Li has 4 O at 1.82 to 2.05 Å. The site of Ga that holds Li is of kind 1 of 2, which has 4 O at 1.84 to 1.87 Å in the perfect crystal.", "r²SCAN": -0.15, "HSE06": -0.14, "PBEsol": -0.08}, {"member": "Li_Ga–Li_Ga(0)", "note": "The Li has 4 O at 1.85 to 2.05 Å. The site of Ga that holds Li is of kind 1 of 2, which has 4 O at 1.84 to 1.87 Å in the perfect crystal. The site of Ga that holds Li is of kind 1 of 2, which has 4 O at 1.84 to 1.87 Å in the perfect crystal.", "r²SCAN": 1.22, "HSE06": 1.29, "PBEsol": 1.24}, {"member": "Li_Ga–Li_i(-1), its first Li", "note": "The Li has 4 O at 1.80 to 1.99 Å, 1 Li at 2.16 Å and 1 Ga at 2.33 Å. The site of Ga that holds Li is of kind 2 of 2, which has 6 O at 1.94 to 2.08 Å in the perfect crystal.", "r²SCAN": 0.56, "HSE06": 0.54, "PBEsol": 0.55}, {"member": "Li_Ga–Li_i(-1), its second Li", "note": "The Li has 6 O at 1.83 to 2.37 Å and 1 Li at 2.16 Å. The site of Ga that holds Li is of kind 2 of 2, which has 6 O at 1.94 to 2.08 Å in the perfect crystal.", "r²SCAN": 0.79, "HSE06": 0.79, "PBEsol": 0.75}, {"member": "Li_Ga–N_O(+3)", "note": "The Li has 4 O at 1.73 to 1.96 Å, 2 Ga at 2.35 to 2.57 Å and 1 N at 2.36 Å. The empty site of O is of kind 2 of 3, which has 3 Ga at 1.84 to 1.94 Å in the perfect crystal. The empty site of Ga is of kind 1 of 2, which has 4 O at 1.84 to 1.87 Å in the perfect crystal.", "r²SCAN": 2.49, "HSE06": 2.5, "PBEsol": 2.39}, {"member": "Li_Ga–S_O(+2)", "note": "The Li has 4 O at 1.78 to 2.12 Å, 1 S at 2.30 Å and 2 Ga at 2.58 Å. The empty site of Ga is of kind 2 of 2, which has 6 O at 1.94 to 2.07 Å in the perfect crystal. The empty site of O is of kind 1 of 3, which has 4 Ga at 1.87 to 2.07 Å in the perfect crystal.", "r²SCAN": 1.45, "HSE06": 1.46, "PBEsol": 1.4}, {"member": "Li_Ga–S_O(-2)", "note": "The Li has 3 O at 1.82 to 1.87 Å and 1 S at 2.27 Å. The site of O that holds S is of kind 3 of 3, which has 3 Ga at 1.84 to 1.94 Å in the perfect crystal. The site of Ga that holds Li is of kind 1 of 2, which has 4 O at 1.84 to 1.87 Å in the perfect crystal.", "r²SCAN": -0.84, "HSE06": -0.87, "PBEsol": -0.76}, {"member": "Li_Ga–S_O(0)", "note": "The Li has 4 O at 1.81 to 2.34 Å, 1 S at 2.52 Å and 1 Ga at 2.58 Å. The empty site of Ga is of kind 1 of 2, which has 4 O at 1.84 to 1.87 Å in the perfect crystal. The site of O that holds S is of kind 3 of 3, which has 3 Ga at 1.84 to 1.94 Å in the perfect crystal.", "r²SCAN": 0.92, "HSE06": 0.92, "PBEsol": 0.88}, {"member": "Li_Ga–Si_Ga(-1)", "note": "The Li has 6 O at 2.00 to 2.25 Å. The site of Ga that holds Si is of kind 1 of 2, which has 4 O at 1.84 to 1.87 Å in the perfect crystal. The site of Ga that holds Li is of kind 2 of 2, which has 6 O at 1.94 to 2.07 Å in the perfect crystal.", "r²SCAN": 0.54, "HSE06": 0.55, "PBEsol": 0.52}, {"member": "Li_Ga–Sn_Ga(-1)", "note": "The Li has 6 O at 1.98 to 2.32 Å. The site of Ga that holds Sn is of kind 2 of 2, which has 6 O at 1.94 to 2.07 Å in the perfect crystal. The site of Ga that holds Li is of kind 2 of 2, which has 6 O at 1.94 to 2.07 Å in the perfect crystal.", "r²SCAN": 0.42, "HSE06": 0.43, "PBEsol": 0.41}, {"member": "Li_Ga–Ti_Ga(-1)", "note": "The Li has 6 O at 1.96 to 2.33 Å. The site of Ga that holds Li is of kind 2 of 2, which has 6 O at 1.94 to 2.07 Å in the perfect crystal. The site of Ga that holds Ti is of kind 2 of 2, which has 6 O at 1.94 to 2.07 Å in the perfect crystal.", "r²SCAN": 0.64, "HSE06": 0.64, "PBEsol": 0.62}, {"member": "Li_Ga–Zr_Ga(-1)", "note": "The Li has 6 O at 1.95 to 2.36 Å. The site of Ga that holds Zr is of kind 2 of 2, which has 6 O at 1.94 to 2.07 Å in the perfect crystal. The site of Ga that holds Li is of kind 2 of 2, which has 6 O at 1.94 to 2.07 Å in the perfect crystal.", "r²SCAN": 0.58, "HSE06": 0.58, "PBEsol": 0.56}, {"member": "Li_Ga–v_O(-2)", "note": "The Li has 5 O at 1.95 to 2.22 Å. The empty site of O is of kind 2 of 3, which has 3 Ga at 1.84 to 1.94 Å in the perfect crystal. The site of Ga that holds Li is of kind 2 of 2, which has 6 O at 1.94 to 2.07 Å in the perfect crystal.", "r²SCAN": 0.33, "HSE06": 0.32, "PBEsol": 0.3}, {"member": "Li_Ga–v_O(0)", "note": "The Li has 3 O at 1.79 to 1.82 Å. The empty site of O is of kind 3 of 3, which has 3 Ga at 1.84 to 1.94 Å in the perfect crystal. The site of Ga that holds Li is of kind 1 of 2, which has 4 O at 1.84 to 1.87 Å in the perfect crystal.", "r²SCAN": 0.37, "HSE06": 0.39, "PBEsol": 0.44}, {"member": "Li_i(+1)", "note": "The Li has 4 O at 1.75 to 2.24 Å and 4 Ga at 2.30 to 2.61 Å.", "r²SCAN": 2.18, "HSE06": 2.19, "PBEsol": 2.07}, {"member": "N_O–Li_i(0)", "note": "The Li has 4 O at 1.77 to 2.13 Å and 2 Ga at 2.30 to 2.34 Å. The site of O that holds N is of kind 1 of 3, which has 4 Ga at 1.87 to 2.07 Å in the perfect crystal.", "r²SCAN": 1.54, "HSE06": 1.53, "PBEsol": 1.45}, {"member": "S_O–Li_i(+1)", "note": "The Li has 4 O at 1.77 to 2.18 Å and 3 Ga at 2.29 to 2.61 Å. The site of O that holds S is of kind 3 of 3, which has 3 Ga at 1.84 to 1.94 Å in the perfect crystal.", "r²SCAN": 2.17, "HSE06": 2.17, "PBEsol": 2.05}, {"member": "Zn_Ga–Li_i(0)", "note": "The Li has 4 O at 1.81 to 2.11 Å, 1 Zn at 2.25 Å and 1 Ga at 2.33 Å. The site of Ga that holds Zn is of kind 2 of 2, which has 6 O at 1.94 to 2.07 Å in the perfect crystal.", "r²SCAN": 1.33, "HSE06": 1.32, "PBEsol": 1.25}], "agreement": {"margin": 0.1, "all methods": {"on_each_member's_sign": {"agree": 27, "disagree": 0, "too_close_to_tell": 4}, "on_each_pair's_order": {"agree": 425, "disagree": 0, "too_close_to_tell": 40}}, "HSE06 against r²SCAN": {"on_each_member's_sign": {"agree": 28, "disagree": 0, "too_close_to_tell": 3}, "on_each_pair's_order": {"agree": 430, "disagree": 0, "too_close_to_tell": 35}, "mean_difference": 0.00323, "mean_absolute_difference_as_percent_of_the_mean_size": 1.4, "mean_absolute_difference_in_changes_between_members_as_percent_of_their_mean_size": 2.2}, "PBEsol against r²SCAN": {"on_each_member's_sign": {"agree": 27, "disagree": 0, "too_close_to_tell": 4}, "on_each_pair's_order": {"agree": 426, "disagree": 0, "too_close_to_tell": 39}, "mean_difference": -0.03, "mean_absolute_difference_as_percent_of_the_mean_size": 5.2, "mean_absolute_difference_in_changes_between_members_as_percent_of_their_mean_size": 6.8}}}]}